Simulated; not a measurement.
{"material": "amorphous Si₅₀Mg₂₅Y₂₅ oxynitride with 7% N", "family": "silicate, aluminate and oxynitride glasses", "design": {"Al": 0, "Mg": 25, "Sr": 0, "La": 0, "Y": 25, "Sc": 0, "Ta": 0, "Ti": 0, "nitrogen": 7}, "nominal_atomic_percent": {"Si": 19.45, "Mg": 9.73, "Y": 9.73, "O": 56.81, "N": 4.28}, "method": "One small cell of this glass, which a learned potential quenched from the melt. r²SCAN in the DFT code relaxed the atoms without spin, in a cell whose volume the potential had set, and HSE06 was run on the result. A gap lies between a cell's highest filled and lowest empty levels at Γ, so tail and defect states count. The formation energy is from the elements' crystals and O₂ and N₂ molecules, with no correction. The quench is many orders of magnitude faster than any real melt's, and the glass has no hydrogen or pores, so a deposited film may be denser or lighter. This composition may crystallise, unmix or lose nitrogen when it is really melted.", "check_against_measurements": "None of these values has been checked against measurements.", "atoms_in_the_cell": {"Mg": 8, "N": 4, "O": 46, "Si": 16, "Y": 8}, "shows_crystalline_order": false, "formation_energy_ev_per_atom": -2.99, "r2scan_gap_ev": 3.81, "hse06_gap_ev": 4.74, "relaxation": {"converged": true, "steps": 7, "energy_change_ev": -0.101, "largest_force_left_ev_per_angstrom": 0.06}, "structure_from_the_learned_potential": {"cubic_cell_side_angstrom": 10.209, "positions_angstrom": {"Mg": [[7.101, 0.518, 3.15], [1.935, 1.373, 6.625], [3.695, 4.778, 8.869], [6.729, 6.956, 4.519], [9.234, 1.434, 1.417], [6.558, 9.76, 9.6], [9.821, 0.473, 8.09], [5.787, 7.272, 8.295]], "N": [[1.936, 8.457, 9.308], [7.625, 3.655, 1.979], [8.668, 5.885, 0.459], [1.684, 4.434, 3.566]], "O": [[6.686, 8.923, 7.373], [9.115, 4.308, 4.406], [7.379, 3.734, 9.599], [9.058, 10.165, 3.045], [0.309, 2.325, 7.598], [9.412, 4.706, 8.184], [4.565, 4.341, 0.755], [2.477, 6.689, 4.831], [3.348, 8.804, 1.335], [4.565, 1.747, 5.082], [8.676, 0.224, 6.468], [0.668, 0.7, 0.03], [3.68, 6.127, 2.672], [0.27, 7.883, 3.757], [4.254, 6.108, 7.512], [1.138, 9.896, 7.131], [3.629, 2.007, 9.956], [3.041, 8.156, 6.707], [4.027, 4.999, 5.178], [7.405, 0.726, 0.961], [0.407, 8.668, 1.451], [7.127, 5.79, 7.908], [3.486, 9.916, 4.116], [0.509, 2.213, 2.46], [0.555, 7.269, 7.201], [6.051, 6.478, 1.671], [9.721, 3.21, 0.311], [6.697, 9.643, 4.85], [5.281, 1.132, 2.584], [8.267, 7.675, 5.671], [5.01, 7.483, 5.333], [7.335, 2.423, 4.308], [6.629, 4.981, 4.296], [8.115, 7.778, 2.387], [2.937, 2.13, 2.957], [4.742, 8.764, 9.186], [1.153, 1.995, 4.979], [7.588, 3.298, 6.915], [7.163, 7.858, 9.94], [4.577, 3.307, 7.822], [3.833, 6.6, 0.047], [9.543, 9.056, 9.213], [1.084, 4.573, 6.462], [3.609, 0.889, 7.455], [1.79, 4.11, 9.019], [5.85, 1.272, 8.943]], "Si": [[4.592, 5.837, 1.31], [0.662, 3.938, 7.858], [7.707, 3.925, 3.627], [4.389, 1.824, 8.526], [2.983, 5.315, 3.956], [7.521, 6.951, 1.047], [9.493, 8.659, 2.711], [4.077, 1.173, 3.636], [3.497, 8.264, 10.051], [1.508, 2.764, 3.587], [3.787, 6.684, 6.064], [0.661, 9.28, 10.147], [1.648, 8.431, 7.567], [8.49, 4.214, 0.643], [7.779, 4.32, 8.129], [7.701, 9.174, 6.076]], "Y": [[2.411, 8.324, 3.123], [5.601, 3.514, 5.804], [4.751, 9.69, 6.104], [1.664, 2.631, 0.568], [9.177, 2.257, 5.56], [8.953, 7.03, 8.571], [0.171, 6.066, 5.179], [5.911, 2.384, 0.783]]}}, "structure_relaxed_by_dft": {"cubic_cell_side_angstrom": 10.209, "positions_angstrom": {"Mg": [[7.093, 0.535, 3.162], [1.935, 1.372, 6.616], [3.694, 4.76, 8.87], [6.72, 6.927, 4.501], [9.199, 1.474, 1.423], [6.541, 9.769, 9.652], [9.829, 0.471, 8.105], [5.776, 7.273, 8.307]], "N": [[1.947, 8.478, 9.295], [7.673, 3.595, 1.978], [8.663, 5.879, 0.473], [1.686, 4.43, 3.566]], "O": [[6.695, 8.882, 7.35], [9.122, 4.276, 4.417], [7.398, 3.721, 9.603], [9.037, 10.17, 3.02], [0.296, 2.332, 7.615], [9.398, 4.73, 8.16], [4.554, 4.355, 0.745], [2.461, 6.692, 4.842], [3.349, 8.853, 1.326], [4.595, 1.731, 5.08], [8.678, 0.197, 6.471], [0.667, 0.704, 0.02], [3.671, 6.145, 2.673], [0.256, 7.889, 3.76], [4.249, 6.105, 7.509], [1.136, 9.899, 7.122], [3.629, 2.014, 9.938], [3.049, 8.153, 6.716], [4.043, 5.028, 5.178], [7.397, 0.729, 0.947], [0.433, 8.681, 1.461], [7.118, 5.8, 7.932], [3.482, 9.921, 4.117], [0.492, 2.227, 2.46], [0.548, 7.27, 7.21], [6.048, 6.466, 1.672], [9.755, 3.232, 0.287], [6.696, 9.651, 4.849], [5.284, 1.133, 2.58], [8.266, 7.656, 5.618], [5.015, 7.487, 5.324], [7.343, 2.409, 4.319], [6.642, 4.958, 4.268], [8.121, 7.782, 2.38], [2.931, 2.127, 2.979], [4.744, 8.784, 9.173], [1.123, 2.022, 4.99], [7.555, 3.304, 6.929], [7.168, 7.871, 9.958], [4.585, 3.3, 7.82], [3.853, 6.63, 0.047], [9.556, 9.049, 9.223], [1.083, 4.553, 6.464], [3.621, 0.877, 7.448], [1.783, 4.12, 9.018], [5.851, 1.259, 8.935]], "Si": [[4.58, 5.847, 1.308], [0.652, 3.943, 7.867], [7.723, 3.894, 3.618], [4.392, 1.817, 8.515], [2.978, 5.322, 3.968], [7.513, 6.952, 1.056], [9.495, 8.669, 2.711], [4.083, 1.175, 3.635], [3.495, 8.285, 10.044], [1.49, 2.758, 3.592], [3.795, 6.682, 6.054], [0.673, 9.286, 10.152], [1.641, 8.433, 7.55], [8.508, 4.2, 0.644], [7.766, 4.329, 8.139], [7.707, 9.148, 6.055]], "Y": [[2.404, 8.336, 3.112], [5.609, 3.514, 5.793], [4.761, 9.678, 6.113], [1.681, 2.63, 0.565], [9.163, 2.268, 5.601], [8.952, 7.01, 8.623], [0.156, 6.041, 5.184], [5.917, 2.374, 0.77]]}}, "run_times": ["a learned potential's quench at 7 K/ps in LAMMPS, 4 melts to a run, 4 runs (401 atoms): 3,896 to 3,975 s each on 4 vCPUs (AMD EPYC).", "a learned potential's quench of 6 small cells in LAMMPS (82 atoms): 358 s on 4 vCPUs (AMD EPYC).", "r²SCAN relaxation, 6 runs (80 to 82 atoms): 26 to 46 s each on 16 vCPUs (AMD EPYC, Intel Xeon).", "r²SCAN single point, 6 runs (80 to 82 atoms): 5 to 10 s each on 16 vCPUs (AMD EPYC, Intel Xeon).", "HSE06 single point, 6 runs (80 to 82 atoms): 12 to 27 s each on 16 vCPUs (AMD EPYC, Intel Xeon)."]}